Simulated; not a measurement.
{"material": "amorphous Si₈₀Al₂₀ oxynitride with 24% N", "family": "silicate, aluminate and oxynitride glasses", "design": {"Al": 20, "Mg": 0, "Sr": 0, "La": 0, "Y": 0, "Sc": 0, "Ta": 0, "Ti": 0, "nitrogen": 24}, "nominal_atomic_percent": {"Si": 29.67, "Al": 7.42, "O": 47.81, "N": 15.1}, "method": "One small cell of this glass, which a learned potential quenched from the melt. r²SCAN in the DFT code relaxed the atoms without spin, in a cell whose volume the potential had set, and HSE06 was run on the result. A gap lies between a cell's highest filled and lowest empty levels at Γ, so tail and defect states count. The formation energy is from the elements' crystals and O₂ and N₂ molecules, with no correction. The quench is many orders of magnitude faster than any real melt's, and the glass has no hydrogen or pores, so a deposited film may be denser or lighter. This composition may crystallise, unmix or lose nitrogen when it is really melted.", "check_against_measurements": "None of these values has been checked against measurements.", "atoms_in_the_cell": {"Al": 6, "N": 12, "O": 39, "Si": 24}, "shows_crystalline_order": false, "formation_energy_ev_per_atom": -2.43, "r2scan_gap_ev": 4.351, "hse06_gap_ev": 5.324, "relaxation": {"converged": true, "steps": 7, "energy_change_ev": -0.12, "largest_force_left_ev_per_angstrom": 0.015}, "structure_from_the_learned_potential": {"cubic_cell_side_angstrom": 10.161, "positions_angstrom": {"Al": [[3.605, 7.707, 1.642], [9.146, 6.164, 3.19], [1.087, 6.786, 8.399], [6.217, 9.062, 3.09], [9.213, 5.13, 7.095], [6.23, 0.035, 7.226]], "N": [[5.28, 7.647, 2.386], [2.185, 5.158, 8.589], [10.014, 7.554, 4.061], [1.037, 2.891, 8.757], [3.353, 3.821, 0.293], [0.15, 9.084, 1.688], [7.492, 1.13, 6.368], [9.444, 0.624, 8.288], [9.004, 6.471, 1.314], [8.549, 6.559, 6.169], [7.857, 9.095, 2.254], [8.422, 1.216, 0.682]], "O": [[8.26, 3.348, 2.165], [9.723, 5.786, 8.762], [5.504, 0.427, 3.578], [8.532, 8.741, 9.844], [6.738, 0.277, 8.886], [1.177, 2.558, 4.061], [2.978, 9.172, 0.909], [9.8, 4.732, 3.877], [0.033, 1.313, 5.845], [0.592, 4.551, 0.739], [2.042, 0.529, 7.829], [8.403, 3.65, 7.292], [6.008, 3.037, 3.034], [2.286, 4.798, 4.129], [3.036, 2.741, 7.071], [4.066, 1.586, 9.247], [3.843, 4.816, 6.124], [6.096, 5.931, 6.442], [4.142, 1.763, 1.793], [6.082, 2.831, 0.357], [8.291, 4.075, 10.008], [3.978, 2.759, 4.313], [2.276, 7.645, 2.831], [9.214, 9.142, 6.071], [0.866, 7.21, 6.734], [6.559, 8.515, 6.914], [1.332, 9.941, 3.998], [7.271, 5.499, 3.281], [4.813, 5.352, 3.819], [1.13, 0.644, 0.058], [5.873, 3.305, 6.789], [6.52, 7.599, 4.523], [3.676, 6.551, 0.316], [7.742, 3.393, 4.878], [1.172, 8.098, 9.493], [0.787, 4.271, 6.27], [9.341, 1.083, 3.329], [4.58, 0.486, 6.925], [4.956, 5.079, 8.582]], "Si": [[7.358, 3.789, 3.4], [1.844, 3.756, 7.481], [1.711, 3.906, 9.955], [3.707, 5.278, 9.566], [9.359, 5.251, 0.17], [5.208, 4.748, 7.021], [8.222, 0.167, 9.433], [4.469, 2.475, 0.372], [7.694, 2.816, 0.711], [1.466, 9.249, 0.428], [3.767, 4.364, 4.548], [5.863, 6.49, 3.418], [3.493, 1.289, 7.747], [8.925, 0.246, 2.037], [0.988, 8.503, 3.224], [9.793, 7.658, 5.758], [0.917, 4.078, 4.523], [0.829, 1.174, 8.723], [4.883, 1.885, 3.24], [0.486, 1.134, 4.312], [9.031, 0.487, 6.632], [7.388, 2.813, 6.368], [8.81, 8.137, 1.165], [6.98, 7.221, 6.122]]}}, "structure_relaxed_by_dft": {"cubic_cell_side_angstrom": 10.161, "positions_angstrom": {"Al": [[3.598, 7.729, 1.628], [9.161, 6.158, 3.212], [1.084, 6.801, 8.417], [6.207, 9.09, 3.073], [9.158, 5.147, 7.13], [6.212, 0.035, 7.231]], "N": [[5.262, 7.67, 2.397], [2.173, 5.161, 8.603], [10.027, 7.549, 4.072], [1.045, 2.875, 8.744], [3.359, 3.811, 0.268], [0.154, 9.106, 1.698], [7.48, 1.111, 6.351], [9.436, 0.602, 8.282], [9.019, 6.471, 1.328], [8.552, 6.571, 6.175], [7.864, 9.102, 2.281], [8.4, 1.205, 0.682]], "O": [[8.246, 3.36, 2.164], [9.703, 5.799, 8.778], [5.511, 0.459, 3.582], [8.528, 8.751, 9.863], [6.736, 0.283, 8.882], [1.218, 2.544, 4.064], [2.989, 9.207, 0.906], [9.822, 4.72, 3.899], [0.016, 1.33, 5.84], [0.602, 4.554, 0.739], [2.037, 0.524, 7.814], [8.434, 3.623, 7.253], [5.974, 3.06, 2.953], [2.303, 4.821, 4.104], [3.055, 2.741, 7.084], [4.058, 1.546, 9.257], [3.857, 4.827, 6.119], [6.11, 5.924, 6.464], [4.129, 1.74, 1.784], [6.084, 2.801, 0.333], [8.291, 4.06, 9.998], [3.989, 2.769, 4.307], [2.26, 7.639, 2.803], [9.237, 9.142, 6.07], [0.87, 7.206, 6.752], [6.571, 8.517, 6.934], [1.331, 9.933, 4.013], [7.279, 5.516, 3.281], [4.838, 5.339, 3.813], [1.124, 0.644, 0.053], [5.888, 3.299, 6.814], [6.525, 7.6, 4.534], [3.657, 6.554, 0.311], [7.667, 3.398, 4.862], [1.167, 8.083, 9.538], [0.832, 4.25, 6.261], [9.355, 1.093, 3.327], [4.568, 0.484, 6.917], [4.945, 5.068, 8.578]], "Si": [[7.309, 3.804, 3.384], [1.864, 3.753, 7.486], [1.709, 3.906, 9.93], [3.699, 5.281, 9.566], [9.357, 5.237, 0.182], [5.212, 4.745, 7.022], [8.212, 0.162, 9.433], [4.462, 2.451, 0.365], [7.687, 2.804, 0.716], [1.476, 9.261, 0.438], [3.78, 4.372, 4.552], [5.858, 6.517, 3.427], [3.49, 1.276, 7.751], [8.943, 0.249, 2.036], [0.99, 8.502, 3.226], [9.81, 7.656, 5.769], [0.952, 4.068, 4.528], [0.823, 1.153, 8.712], [4.877, 1.899, 3.219], [0.488, 1.128, 4.314], [9.027, 0.482, 6.623], [7.38, 2.795, 6.355], [8.813, 8.146, 1.179], [6.983, 7.23, 6.129]]}}, "run_times": ["a learned potential's quench at 7 K/ps in LAMMPS, 4 melts to a run, 4 runs (399 to 402 atoms): 4,137 to 4,660 s each on 4 vCPUs (AMD EPYC).", "a learned potential's quench of 6 small cells in LAMMPS (81 atoms): 230 s on 4 vCPUs (AMD EPYC).", "r²SCAN relaxation, 6 runs (78 to 81 atoms): 17 to 76 s each on 16 vCPUs (AMD EPYC, Intel Xeon).", "r²SCAN single point, 6 runs (78 to 81 atoms): 5 to 13 s each on 16 vCPUs (AMD EPYC, Intel Xeon).", "HSE06 single point, 6 runs (78 to 81 atoms): 11 to 24 s each on 16 vCPUs (AMD EPYC)."]}